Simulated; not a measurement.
{"series": "Adsorption of H on hydroxylated (0001) faces of semiconductors", "what_changes": "the compound", "about": "These values are gathered from the members' own records, and the series may have further members that aren't given here. A pair of members is compared in the methods that have both. The methods disagree on it if two put it in opposite orders, each by more than any stated margin, and it's otherwise too close to tell if one is within that margin. Signs are counted likewise. A percentage is null where the mean size is within the margin. Agreement between methods doesn't show that they're right.", "quantities": [{"quantity": "adsorption energy, in eV", "methods_and_checks": ["Plane-wave PAW DFT, with one adsorbate in a periodic slab's cell. A learned potential proposed the poses, r²SCAN+rVV10 relaxed the best, and the other functionals took its lowest structure, which they relaxed again on metals and left as it was elsewhere, so another form may be lower in them. Each value is for the lowest structure found in which the adsorbate stays whole, counted from the clean slab and the free adsorbate, and is negative for binding. A member that reacted in every start, or in effect in its lowest structure, is missing. Reactions weren't searched for and no barrier was calculated, so a member with no remark on a lower product may be only metastable too. Members can also differ in their cell, as each one's coverage shows, and unlike surfaces in their slab's thickness and in how fully they're ended."], "members": [{"member": "4H-SiC(0001), with one OH on each top Si atom", "note": "1.0 per nm²; no bond to the surface; its class is unchecked against measurements", "r²SCAN+rVV10": -0.06, "rev-vdW-DF2": -0.06, "RPBE-D3": -0.04, "HSE06-D3": -0.02, "ωB97M-V": 0.03}, {"member": "AlN(0001), with OH on three in four of the top Al atoms and H₂O on the rest", "note": "1.0 per nm²; H bonded to the surface's O at 0.96 Å, with 2 O–H bonds of the slab opened; counted from a metastable form of the clean slab; on a denser k-mesh than usual; this state may have a partly filled band, so its energy may depend more than usual on the coverage; its class is unchecked against measurements; its own record has a doubt", "rev-vdW-DF2": -0.91, "RPBE-D3": -0.65}, {"member": "GaN(0001), with OH on three in four of the top Ga atoms and H₂O on the rest", "note": "1.0 per nm²; H bonded to the surface's O at 1.02 Å; counted from a metastable form of the clean slab; on a denser k-mesh than usual; this state may have a partly filled band, so its energy may depend more than usual on the coverage; its class is unchecked against measurements; its own record has a doubt", "r²SCAN+rVV10": -1.48, "rev-vdW-DF2": -1.83, "RPBE-D3": -1.61}, {"member": "hydroxylated wurtzite ZnO(0001), with 5.6 bridging OH per nm²", "note": "0.9 per nm²; H bonded to the surface's O at 0.99 Å, with 4 Zn–O bonds of the slab opened; on a denser k-mesh than usual; this state may have a partly filled band, so its energy may depend more than usual on the coverage; its class is unchecked against measurements; its own record has a doubt", "r²SCAN+rVV10": -2.56, "rev-vdW-DF2": -2.9, "RPBE-D3": -2.79}]}]}